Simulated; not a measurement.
{"formula": "Sr9As4S15", "space_group": "R3m", "property": "effective masses", "method": {"name": "r²SCAN+rVV10 without spin–orbit coupling or phonons, as the bare bands' conductivity masses, averaged over each edge's carriers at 300 K", "program": "The DFT code and BoltzTraP2 26.3.1", "known_error": "We have no test on bands as narrow as its holes', whose masses depend strongly on the functional, and whose real carriers often hop as small polarons, while in our tests the electrons' masses of 12 semiconductors were 8% off HSE06's."}, "notes": ["A carrier's mass is the harmonic mean over directions.", "The distance to the next band is the least at one k-point, among the states within 0.1 eV of the edge.", "Spin–orbit coupling splits a degenerate valence top, and can make the holes' density-of-states mass lighter.", "Coordinates of k are in the reciprocal axes of the conventional cell.", "The remaining notes are on the crystal's structure and ground state.", "The gap in r²SCAN+rVV10 is typically 20 to 30% too narrow, by our tests."], "structure": {"cell": {"a": 18.093, "c": 7.6}, "sites": [["Sr", "9b", 0.0844, 0.9156, 0], ["Sr", "18c", 0.1065, 0.4221, 0.1534], ["As", "3a", 0, 0, 0.5822], ["As", "9b", 0.1923, 0.8077, 0.7145], ["S", "9b", 0.146, 0.854, 0.3019], ["S", "9b", 0.2522, 0.7478, 0.891], ["S", "9b", 0.2694, 0.7306, 0.3888], ["S", "18c", 0.0264, 0.4197, 0.5011]], "relaxed_in": "r²SCAN+rVV10", "starting_structure": "a guess, made by putting other elements into another crystal's structure, and relaxing or resizing it with learned potentials"}, "values": {"electron_mass_mₑ": 0.99, "electron_masses_by_direction_mₑ": {"in the ab plane": 1.2, "along c": 0.76}, "electron_density_of_states_mass_mₑ": 2.0, "effective_density_of_conduction_states_at_300_K_per_cm3": 7e+19, "conduction_bottom_at": "zone-boundary point k = (0.5, 0.5, 0)", "distance_to_the_next_conduction_band_eV": 0.31, "hole_mass_mₑ": 3.6, "hole_masses_by_direction_mₑ": {"in the ab plane": 5.8, "along c": 2.1}, "hole_density_of_states_mass_mₑ": 6.5, "effective_density_of_valence_states_at_300_K_per_cm3": 4.1e+20, "valence_top_at": "zone-boundary point k = (0, 1, 0.5)", "distance_to_the_next_valence_band_eV": 0.0}, "ground_state": {"method": "r²SCAN+rVV10", "program": "dft", "energy_above_hull_meV_per_atom": 0, "magnetic_order": "none"}, "notes_on_the_results": {"notes": ["Two bands meet at the valence top."]}, "run_times": {"this_property": ["r²SCAN+rVV10 single point with band energies, 5 runs (28 atoms, 3×3×3 k-mesh): from 18 s (bands at 19 k-points) to 2.4 min (bands at 320 k-points) on 16 vCPUs (AMD EPYC), summing to 8.0 min.", "BoltzTraP2, band interpolation and Boltzmann transport (28 atoms, 8 bands, 315 irreducible k-points): 5 s on 4 vCPUs (AMD EPYC).", "Together these used 2.1 vCPU-hours."]}}